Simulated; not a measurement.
{"formula": "LiCa2AtO6", "space_group": "R-3", "property": "orbital make-up of the electronic states", "method": {"name": "r²SCAN, with Löwdin's projections of the states", "program": "our DFT code", "known_error": "In our tests on 61 crystals, our DFT code and VASP agreed within 0.05 eV on a centre and 1 point on a share nine times in ten, but another choice of orbitals often changes a share by 10 to 60% of itself, and typically moves a centre by 0.1 eV, or by 0.3 for an early metal's d and 0.7 for a metal's p."}, "notes": ["Our DFT code projects the states on free atoms' orbitals, made orthogonal by Löwdin's method, and our own script averages over energy, so counts and shares are approximate.", "A shell's centre is the mean energy of the middle 80% of its filled states, over all its element's atoms, and its marks are the means around their 10% and 90% points. Its count includes its share of the bonds, so a formally empty shell has one too.", "What a shell has below the lowest energy that is counted, as in the 2s bands of N, O and F, is left out, so its count can be short.", "Energies are from the valence-band top, and states are counted down to −12 eV. A shell may have gaps between its marks, so its centre is a mean and needn't be a level. Weight in a distant band can pull a mark far out, and the centre too.", "The shares of the highest filled and the lowest empty state are means over any states that are degenerate with them. Those within 0.3 eV can differ, since a flatter band nearby can outweigh that state.", "The rest of the states lies in shells that aren't named, such as most elements' outer s, or in no orbital, as between the atoms. Most metals' empty p shells aren't projected on, so their neighbours' counts and shares take in part of that weight.", "The empty d shell of Ca is projected on for the shares, and not for the counts.", "The d shell of Ca is wide enough to take in part of the neighbours' states, so its weight in the filled states can be too high.", "These states are calculated without spin–orbit coupling, which would split At 6p.", "The remaining notes are on the crystal's structure and ground state.", "Nearly all the compounds of At from which the hull is built are copies of like elements' compounds, so a missing competing phase is likelier than usual.", "Spin–orbit coupling, left out unless a result names it, is strong in At. In our r²SCAN tests it raised four astatides' formation energies by 0.2 eV per At atom, lowered KAtF₄'s by as much, and narrowed the astatides' gaps by up to 0.9 eV.", "The gap in r²SCAN is typically 20 to 30% too narrow, by our tests."], "values": {"filled_shells": {"At 6p": {"electrons_per_atom": 1.5, "centre_eV": -5.0, "lower_mark_eV": -5.3, "upper_mark_eV": -4.4}, "O 2p": {"electrons_per_atom": 5.1, "centre_eV": -1.56, "lower_mark_eV": -4.4, "upper_mark_eV": -0.3}}, "shares_within_0.3_eV_of_the_valence_band_top_percent": {"O 2p": 96, "Ca 3d": 2, "the rest": 1}, "shares_within_0.3_eV_of_the_conduction_band_bottom_percent": {"O 2p": 67, "Ca 3d": 2, "the rest": 31}, "shares_of_the_highest_filled_state_percent": {"O 2p": 97, "Ca 3d": 1, "the rest": 1}, "shares_of_the_lowest_empty_state_percent": {"O 2p": 63, "Ca 3d": 1, "the rest": 36}}, "structure": {"cell": {"a": 5.668, "c": 13.551}, "sites": [["Li", "3a", 0, 0, 0], ["Ca", "6c", 0, 0, 0.2575], ["At", "3b", 0, 0, 0.5], ["O", "18f", 0.0211, 0.4196, 0.2514]], "relaxed_in": "r²SCAN", "starting_structure": "a guess, made by putting other elements into another crystal's structure, with its cell estimated from like compounds, by learned potentials and a fit to DFT's volumes"}, "ground_state": {"method": "r²SCAN", "program": "our DFT code", "energy_above_hull_meV_per_atom": 39, "magnetic_order": "none"}, "run_times": {"this_property": ["Our DFT code, r²SCAN single point with density of states, 2 runs (10 atoms, 6×6×6 k-mesh, 12×12×12 k-mesh for the density of states): 19 s each on 16 vCPUs (Intel Xeon).", "Of these, the runs added for the analysis of the shells (methods run: r²SCAN) used 5.1 vCPU-minutes.", "Of these, the runs added for the analysis of the band edges (methods run: r²SCAN) used 5.1 vCPU-minutes.", "A calculation may also rest on runs that weren't added for it."]}}